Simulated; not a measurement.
{"formula": "La5BiS4", "space_group": "I4/mmm", "property": "plasma frequency and Fermi velocity", "method": {"name": "r²SCAN+rVV10", "program": "The DFT code and BoltzTraP2 26.3.1", "known_error": "In our tests on 28 metals, its plasma frequencies missed the measured ones by 13% in the median and were mostly too high, most of all in the magnets Fe and FeSn, at 1.7 and 2.6 times the measured."}, "notes": ["BoltzTraP2 interpolated the bands from 456 irreducible k-points. The sums over the Fermi surface are at 300 K, without spin–orbit coupling. The plasma frequency is Drude's, unscreened. All electrons are taken to have one mean free path λ, which isn't calculated. Correlations that make electrons heavier are left out."], "values": {"plasma_frequency_eV": 4.22, "rms_fermi_velocity_1e5_m_per_s": 6.32, "resistivity_times_mean_free_path_1e-16_ohm_m2": 18.3, "lowest_plasma_frequency_eV": 3.94, "highest_plasma_frequency_eV": 4.36, "resistivity_times_mean_free_path_along_best_axis_1e-16_ohm_m2": 16.4, "resistivity_times_mean_free_path_along_worst_axis_1e-16_ohm_m2": 23.7}, "structure": {"cell": {"a": 4.285, "c": 30.105}, "sites": [["La", "2a", 0, 0, 0], ["La", "4e", 0, 0, 0.2013], ["La", "4e", 0, 0, 0.3934], ["Bi", "2b", 0, 0, 0.5], ["S", "4e", 0, 0, 0.1026], ["S", "4e", 0, 0, 0.2977]], "relaxed_in": "r²SCAN+rVV10", "starting_structure": "a guess, made by putting other elements into a known structure and scaling its cell"}, "ground_state": {"method": "r²SCAN+rVV10", "program": "dft", "energy_above_hull_meV_per_atom": 102, "magnetic_order": "none"}, "notes_on_the_results": {"notes": ["The plasma frequency is 4.36 eV in the ab plane and 3.94 along c, with a root mean square of 4.22. On their own k-mesh, these sums have 0.47 states per eV and atom at the Fermi level.", "The resistivity times λ is 16.4 × 10⁻¹⁶ Ω m² in the ab plane and 23.7 along c, with a harmonic mean of 18.3."]}, "run_times": {"this_property": ["r²SCAN+rVV10 single point with band energies, 7 runs (10 atoms, 243 k-points): from 9 s (bands at 35 k-points) to 24 s (bands at 320 k-points) on 16 vCPUs (AMD EPYC), summing to 1.9 min.", "BoltzTraP2, band interpolation and Boltzmann transport, 4 runs (10 atoms, 7 bands): from 4 s (35 irreducible k-points) to 6 s (456 irreducible k-points) on 4 vCPUs (AMD EPYC), summing to 20 s.", "Together these used 31 vCPU-minutes."]}}